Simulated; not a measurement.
{"material": "amorphous Si₇₀Mg₂₅Y₅ oxide", "family": "silicate, aluminate and oxynitride glasses", "design": {"Al": 0, "Mg": 25, "Sr": 0, "La": 0, "Y": 5, "Sc": 0, "Ta": 0, "Ti": 0, "nitrogen": 0}, "nominal_atomic_percent": {"Si": 25.69, "Mg": 9.17, "Y": 1.83, "O": 63.3}, "method": "One small cell of this glass, which a learned potential quenched from the melt. r²SCAN in the DFT code relaxed the atoms without spin, in a cell whose volume the potential had set, and HSE06 was run on the result. A gap lies between a cell's highest filled and lowest empty levels at Γ, so tail and defect states count. The formation energy is from the elements' crystals and O₂ and N₂ molecules, with no correction. The quench is many orders of magnitude faster than any real melt's, and the glass has no hydrogen or pores, so a deposited film may be denser or lighter. This composition may crystallise or unmix when it is really melted.", "check_against_measurements": "None of these values has been checked against measurements.", "atoms_in_the_cell": {"Mg": 7, "O": 50, "Si": 20, "Y": 2}, "shows_crystalline_order": false, "formation_energy_ev_per_atom": -2.951, "r2scan_gap_ev": 4.526, "hse06_gap_ev": 5.626, "relaxation": {"converged": true, "steps": 6, "energy_change_ev": -0.134, "largest_force_left_ev_per_angstrom": 0.053}, "structure_from_the_learned_potential": {"cubic_cell_side_angstrom": 10.347, "positions_angstrom": {"Mg": [[9.454, 4.458, 4.572], [7.313, 1.895, 5.458], [2.252, 9.768, 5.245], [4.116, 7.734, 1.192], [2.394, 3.556, 4.629], [0.581, 9.421, 7.535], [2.61, 6.4, 6.561]], "O": [[5.468, 4.799, 4.204], [9.048, 1.457, 4.21], [6.814, 1.716, 8.052], [5.659, 3.182, 6.364], [9.737, 8.896, 9.091], [7.168, 4.936, 0.881], [7.475, 8.756, 2.911], [1.379, 1.81, 8.159], [0.621, 0.336, 5.772], [3.255, 1.632, 1.58], [8.606, 6.162, 2.76], [3.311, 5.102, 8.038], [9.812, 8.296, 1.634], [8.787, 3.468, 2.554], [9.765, 4.957, 0.659], [1.185, 5.787, 9.334], [6.505, 0.376, 4.606], [9.306, 1.288, 9.038], [9.469, 2.182, 6.645], [7.467, 2.518, 0.07], [5.124, 3.334, 1.079], [0.063, 5.809, 5.564], [2.065, 9.292, 8.956], [2.858, 9.362, 1.327], [8.945, 6.286, 8.869], [7.709, 3.923, 5.211], [7.174, 10.271, 9.968], [4.113, 2.112, 8.31], [7.175, 8.208, 8.36], [2.967, 0.144, 3.733], [6.167, 5.749, 6.656], [1.38, 8.063, 6.027], [4.146, 6.654, 2.749], [0.558, 3.038, 4.636], [3.667, 6.323, 10.226], [5.204, 10.111, 2.285], [9.299, 7.979, 6.807], [3.329, 4.015, 2.84], [3.805, 7.793, 7.458], [2.686, 3.885, 0.191], [3.027, 5.423, 4.921], [9.642, 8.03, 4.254], [3.123, 0.045, 7.004], [4.892, 9.711, 8.804], [5.751, 7.868, 0.05], [2.85, 2.418, 6.0], [10.093, 1.127, 1.666], [9.93, 3.832, 8.625], [5.875, 4.003, 9.001], [7.49, 1.044, 2.278]], "Si": [[2.84, 1.68, 7.353], [3.579, 0.143, 2.279], [5.535, 2.76, 7.922], [8.568, 4.89, 1.722], [8.927, 1.749, 2.552], [10.174, 2.334, 8.121], [2.712, 5.231, 9.554], [10.262, 7.391, 5.593], [3.549, 3.207, 1.404], [7.711, 1.311, 9.384], [10.281, 1.693, 5.274], [8.787, 7.832, 8.362], [6.399, 3.699, 0.214], [3.467, 9.214, 8.161], [4.043, 5.386, 3.649], [8.858, 7.859, 2.832], [10.038, 5.227, 9.447], [6.659, 10.213, 3.103], [6.277, 4.569, 5.598], [6.24, 9.057, 9.466]], "Y": [[5.259, 6.371, 8.497], [0.646, 9.698, 0.574]]}}, "structure_relaxed_by_dft": {"cubic_cell_side_angstrom": 10.347, "positions_angstrom": {"Mg": [[9.439, 4.428, 4.638], [7.22, 1.89, 5.339], [2.257, 9.758, 5.206], [4.153, 7.731, 1.225], [2.371, 3.543, 4.59], [0.639, 9.408, 7.522], [2.633, 6.392, 6.533]], "O": [[5.452, 4.79, 4.205], [9.004, 1.434, 4.242], [6.778, 1.722, 8.058], [5.611, 3.188, 6.369], [9.775, 8.927, 9.08], [7.145, 4.944, 0.888], [7.459, 8.738, 2.924], [1.387, 1.784, 8.187], [0.623, 0.342, 5.77], [3.266, 1.617, 1.555], [8.579, 6.132, 2.795], [3.305, 5.134, 8.042], [9.777, 8.25, 1.622], [8.761, 3.451, 2.552], [9.743, 4.982, 0.685], [1.23, 5.848, 9.426], [6.416, 0.332, 4.598], [9.286, 1.336, 8.991], [9.564, 2.298, 6.628], [7.479, 2.532, 0.068], [5.141, 3.303, 1.113], [0.027, 5.807, 5.591], [2.098, 9.263, 8.965], [2.83, 9.345, 1.354], [9.012, 6.321, 8.863], [7.671, 3.883, 5.196], [7.22, 10.279, 9.958], [4.093, 2.114, 8.306], [7.207, 8.208, 8.375], [2.985, 0.206, 3.732], [6.173, 5.746, 6.647], [1.393, 8.044, 5.997], [4.145, 6.684, 2.795], [0.543, 3.011, 4.527], [3.751, 6.303, 10.237], [5.184, 10.043, 2.26], [9.333, 8.008, 6.805], [3.323, 4.013, 2.821], [3.814, 7.799, 7.451], [2.721, 3.88, 0.168], [3.006, 5.394, 4.908], [9.657, 8.022, 4.233], [3.115, 0.047, 6.995], [4.921, 9.718, 8.792], [5.768, 7.896, 0.055], [2.798, 2.447, 6.01], [10.061, 1.082, 1.694], [10.033, 3.869, 8.663], [5.848, 4.002, 9.019], [7.456, 1.028, 2.306]], "Si": [[2.832, 1.676, 7.343], [3.573, 0.132, 2.276], [5.509, 2.775, 7.921], [8.539, 4.881, 1.741], [8.898, 1.722, 2.572], [10.21, 2.373, 8.121], [2.751, 5.247, 9.572], [10.265, 7.386, 5.582], [3.552, 3.193, 1.398], [7.707, 1.336, 9.362], [10.287, 1.699, 5.254], [8.82, 7.861, 8.35], [6.381, 3.696, 0.224], [3.492, 9.224, 8.154], [4.033, 5.392, 3.649], [8.831, 7.841, 2.838], [10.082, 5.267, 9.486], [6.615, 10.178, 3.102], [6.257, 4.563, 5.595], [6.265, 9.07, 9.466]], "Y": [[5.257, 6.397, 8.489], [0.644, 9.648, 0.605]]}}, "run_times": ["a learned potential's quench at 7 K/ps in LAMMPS, 4 melts to a run, 4 runs (398 to 401 atoms): 2,750 to 4,533 s each on 4 vCPUs (AMD EPYC, Intel Xeon).", "a learned potential's quench of 6 small cells in LAMMPS (79 atoms): 291 s on 4 vCPUs (AMD EPYC).", "r²SCAN relaxation, 6 runs (79 atoms): 37 to 169 s each on 16 vCPUs (Intel Xeon).", "r²SCAN single point, 6 runs (79 atoms): 7 to 14 s each on 16 vCPUs (AMD EPYC, Intel Xeon).", "HSE06 single point, 6 runs (79 atoms): 14 to 46 s each on 16 vCPUs (AMD EPYC, Intel Xeon)."]}